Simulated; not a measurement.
{"material": "R-3c IrF₃(01-12) on C2/c Ta₂O₅(100)", "family": "junctions of semiconductors and insulators", "design": {"substrate": "Ta2O5", "film": "IrF3", "fit": 1}, "method": "One abrupt interface between two stoichiometric slabs in vacuum, at 0 K, with the film strained to the substrate. Indices are on the axes of each space group's standard setting. Each crystal was relaxed beforehand in r²SCAN+rVV10 in VASP. The learned potential PET-MAD ranked its faces and endings, and with D3 chose the arrangement, and but for magnetic metals and some other magnets set the film's thinning and inner displacements and each slab's far face, which DFT holds as they are. r²SCAN+rVV10 in our DFT code (PAW, 480 eV, dipole correction) relaxed up to 6 Å on each side of the interface, and the same atoms of each slab alone, for up to three pairs of endings. The values are those of the pair with the highest work of separation less the cost of its two cuts, which is the potential's less what the bare slabs gain in DFT. Band edges are those of the unstrained bulk crystals in HSE06, plus any spin–orbit shift from r²SCAN in VASP, lined up by the atoms' potentials in each slab's middle, and followed to the interface along any field there.", "check_against_measurements": {"summary": "The valence offsets were compared with published measurements on 103 pairs, whatever face was measured, and the conduction offsets on 40, many of them derived from measured gaps. They were 0.91 and 0.93 eV off (root mean square). Half of the valence offsets were within 0.38 eV, but 19 missed by over 1 eV, and the worst by 3.9 eV. Sorted afterwards, those with a face that is said to be made neutral by a partly filled plane, or with a warning of a field, did no better than predicting no change, and those with a gap of over 6 eV were about 1.2 eV off. The work and the dipole are unchecked. About a fifth of the library was added after this comparison: most of its magnets, ordered alloys and semimetals, every crystal of over 24 atoms, and those with Pr, Nd or a noble gas.", "properties": {"valence offset": {"bar": "missed, with a mean error in a change of 0.92 eV, against a bar of 0.35 and 1.76 for predicting no change", "least_change_taken_as_resolved": "0.95 eV"}, "conduction offset": {"bar": "missed, with a mean error in a change of 0.70 eV, against a bar of 0.35 and 1.42 for predicting no change", "least_change_taken_as_resolved": "0.95 eV"}}}, "known_limit": "Our DFT code often warns that a k-mesh, which is shifted off Γ, lacks the crystal's symmetry. For 107 bulk crystals with that warning, the HSE06 gaps were within 0.1 eV of VASP's. Its effect on the slabs is untested.", "warnings": ["This is the B form of Ta₂O₅, which is made under pressure, and not the form of usual films.", "Nothing tests how far the two crystals would react in time, or whether this interface could be grown. Other faces, endings or oxygen contents can give very different values."], "caution": "Some of these results are doubtful; see the notes after them.", "substrate": {"formula": "Ta2O5", "space_group": "C2/c", "lattice_lengths_A": [12.798, 4.838, 5.511], "face": "(100)", "cells_in_the_ending": 1, "outer_planes_before_relaxing": "O₂, Ta₂ at 0.8 Å, O₂ at 1.2 Å, O₂ at 2.5 Å", "on_the_relaxed_bare_face": "each element's outermost atom lies at a depth of 0.0 Å for O and 0.8 Å for Ta", "hse06_gap_eV": 4.69, "r2scan_rvv10_gap_without_spin_orbit_coupling_eV": 3.68, "spin_orbit_coupling_included": true, "bare_ionisation_energy_eV": 8.86, "bare_electron_affinity_eV": 4.18}, "film": {"formula": "IrF3", "space_group": "R-3c", "lattice_lengths_A": [4.888, 4.888, 13.604], "face": "(01-12)", "cells_in_the_ending": 1, "outer_planes_before_relaxing": "F, F₂ at 1.2 Å, Ir₂ at 1.8 Å, F₂ at 2.4 Å (the cut goes through a plane of F₂, and leaves it partly filled, with F)", "on_the_relaxed_bare_face": "each element's outermost atom lies at a depth of 0.0 Å for F and 1.7 Å for Ir", "note": "The lattice lengths are the unstrained crystal's, and the bare levels the strained film's.", "hse06_gap_eV": 3.23, "r2scan_rvv10_gap_without_spin_orbit_coupling_eV": 1.74, "spin_orbit_coupling_included": true, "bare_ionisation_energy_eV": 8.35, "bare_electron_affinity_eV": 5.12}, "fit": "1 cell of IrF₃(01-12) on 1 of Ta₂O₅(100), with [2-1-10] along [010], in 26.7 Å² and 90 atoms; the film is strained by +3.2% and −1.0% in the plane and −0.3% along its normal", "values": {"valence_offset_eV": 1.96, "conduction_offset_eV": 0.51, "work_of_separation_J_per_m2": 1.55, "shortest_distance_across_A": 1.99, "interface_dipole_eV": 1.45, "alignment": "staggered (type II), with the lower conduction edge in Ta₂O₅ and the higher valence edge in IrF₃"}, "standard_errors": {}, "definitions": {"valence_offset_eV": "The film's valence edge less the substrate's.", "conduction_offset_eV": "The film's conduction edge less the substrate's.", "work_of_separation_J_per_m2": "The energy to part the interface into two relaxed slabs, with the film still strained.", "shortest_distance_across_A": "The shortest distance between an atom of the substrate and one of the film.", "interface_dipole_eV": "How far joining raises the film's levels against the substrate's, from where a common vacuum level puts them."}, "search": ["the learned potential PET-MAD, with D3's dispersion, relaxed 32 placings, and has a work of separation of 1.45 J/m² for this one", "Ta₂O₅ ends, before relaxing and in one cell of its face, in O₂, Ta₂ at 0.8 Å, O₂ at 1.2 Å, O₂ at 2.5 Å", "IrF₃ ends, before relaxing and in one cell of its face, in F, F₂ at 1.2 Å, Ir₂ at 1.8 Å, F₂ at 2.4 Å (the cut goes through a plane of F₂, and leaves it partly filled, with F)"], "other_endings": [], "bonding": "shortest distance across 1.99 Å (F–Ta, the film's atom first); contacts within 1.17 times their covalent radii and 0.7 Å of both atoms' shortest: F–Ta 3.8 per nm² at 1.99 Å, Ir–O 3.8 per nm² at 2.11 Å", "structure": {"cell_A": [[4.838, 0.0, 0.0], [0.0, 5.511, 0.0], [0.0, 0.0, 53.76]], "symbols": "O O Ta Ta O O O O O O Ta Ta O O O O Ta Ta O O O O O O Ta Ta O O O O Ta Ta O O O O O O Ta Ta O O F F F Ir Ir F F F F F F Ir Ir F F F F F F Ir Ir F F F F F F Ir Ir F F F F F F Ir Ir F F F F F F Ir Ir F F F", "substrate_atoms": 42, "positions_from_the_learned_potential_A": [[0.14, 5.14, 6.94], [4.69, 2.39, 6.93], [1.07, 3.65, 7.74], [3.75, 0.89, 7.74], [2.27, 2.12, 7.75], [2.56, 4.88, 7.75], [4.34, 0.99, 9.54], [0.49, 3.74, 9.54], [2.7, 2.86, 10.88], [2.14, 0.11, 10.88], [3.64, 1.34, 11.27], [1.2, 4.09, 11.27], [4.49, 5.05, 12.09], [0.35, 2.29, 12.09], [2.77, 1.22, 13.19], [2.07, 3.98, 13.19], [3.61, 4.94, 14.01], [1.23, 2.19, 14.01], [4.56, 3.41, 14.39], [0.27, 0.66, 14.39], [1.96, 2.55, 15.74], [2.88, 5.3, 15.74], [0.27, 4.44, 17.08], [4.56, 1.68, 17.08], [1.23, 2.91, 17.47], [3.61, 0.15, 17.47], [2.07, 1.12, 18.28], [2.77, 3.88, 18.28], [0.35, 2.79, 19.39], [4.5, 0.05, 19.4], [1.2, 1.0, 20.21], [3.65, 3.75, 20.19], [2.15, 4.99, 20.61], [2.71, 2.22, 20.59], [4.41, 4.07, 21.9], [0.52, 1.43, 21.97], [2.81, 0.36, 23.39], [2.41, 2.97, 23.6], [3.79, 4.33, 23.68], [1.2, 1.48, 23.71], [4.8, 2.49, 24.87], [0.5, 5.28, 24.27], [3.92, 5.24, 46.83], [1.5, 0.46, 45.78], [0.7, 3.21, 45.8], [4.74, 4.95, 45.13], [2.31, 2.18, 45.12], [3.12, 3.93, 44.52], [3.96, 1.18, 44.51], [1.53, 1.92, 43.32], [0.82, 4.67, 43.31], [4.03, 2.69, 42.14], [3.21, 5.44, 42.14], [2.41, 1.67, 41.51], [4.83, 4.43, 41.51], [0.77, 0.66, 40.88], [1.62, 3.41, 40.88], [3.96, 4.2, 39.71], [3.27, 1.44, 39.71], [1.62, 4.98, 38.53], [0.78, 2.23, 38.54], [4.82, 3.97, 37.92], [2.41, 1.22, 37.92], [3.19, 2.97, 37.3], [4.04, 0.21, 37.3], [1.54, 1.0, 36.13], [0.86, 3.75, 36.13], [4.04, 1.77, 34.95], [3.19, 4.53, 34.96], [2.41, 0.77, 34.33], [4.83, 3.53, 34.34], [0.77, 5.27, 33.71], [1.62, 2.52, 33.71], [3.96, 3.3, 32.54], [3.27, 0.55, 32.54], [1.62, 4.08, 31.37], [0.78, 1.33, 31.37], [4.82, 3.06, 30.73], [2.41, 0.32, 30.76], [3.19, 2.06, 30.12], [4.03, 4.82, 30.11], [1.59, 0.17, 28.95], [0.76, 2.73, 28.9], [4.18, 0.74, 27.59], [3.3, 3.46, 27.76], [2.49, 5.23, 27.23], [0.11, 2.51, 26.96], [0.83, 4.32, 26.66], [1.77, 1.46, 26.41], [3.21, 4.56, 25.57]], "relaxed_positions_A": [[0.14, 5.14, 6.94], [4.69, 2.39, 6.93], [1.07, 3.65, 7.74], [3.75, 0.89, 7.74], [2.27, 2.12, 7.75], [2.56, 4.88, 7.75], [4.34, 0.99, 9.54], [0.49, 3.74, 9.54], [2.7, 2.86, 10.88], [2.14, 0.11, 10.88], [3.64, 1.34, 11.27], [1.2, 4.09, 11.27], [4.49, 5.05, 12.09], [0.35, 2.29, 12.09], [2.77, 1.22, 13.19], [2.07, 3.98, 13.19], [3.61, 4.94, 14.01], [1.23, 2.19, 14.01], [4.56, 3.41, 14.39], [0.27, 0.66, 14.39], [1.96, 2.55, 15.74], [2.88, 5.3, 15.74], [0.27, 4.44, 17.08], [4.56, 1.68, 17.08], [1.23, 2.91, 17.47], [3.61, 0.15, 17.47], [2.07, 1.12, 18.28], [2.77, 3.88, 18.28], [0.36, 2.8, 19.39], [4.5, 0.06, 19.4], [1.2, 1.02, 20.21], [3.66, 3.77, 20.2], [2.16, 5.01, 20.61], [2.71, 2.24, 20.59], [4.41, 4.06, 21.91], [0.52, 1.42, 21.97], [2.79, 0.34, 23.43], [2.4, 2.96, 23.59], [3.79, 4.32, 23.7], [1.19, 1.48, 23.72], [4.79, 2.49, 24.85], [0.48, 5.29, 24.3], [3.91, 5.22, 46.8], [1.48, 0.44, 45.75], [0.68, 3.19, 45.77], [4.73, 4.93, 45.1], [2.29, 2.16, 45.09], [3.1, 3.91, 44.49], [3.95, 1.16, 44.48], [1.52, 1.91, 43.29], [0.8, 4.65, 43.28], [4.02, 2.67, 42.11], [3.19, 5.42, 42.11], [2.39, 1.65, 41.48], [4.81, 4.41, 41.48], [0.76, 0.64, 40.85], [1.6, 3.39, 40.85], [3.94, 4.18, 39.68], [3.26, 1.42, 39.68], [1.61, 4.96, 38.5], [0.76, 2.21, 38.51], [4.81, 3.96, 37.89], [2.39, 1.2, 37.89], [3.18, 2.95, 37.27], [4.02, 0.19, 37.27], [1.52, 0.98, 36.1], [0.84, 3.73, 36.1], [4.03, 1.76, 34.92], [3.18, 4.51, 34.93], [2.39, 0.75, 34.3], [4.81, 3.51, 34.31], [0.76, 5.26, 33.68], [1.6, 2.5, 33.69], [3.94, 3.28, 32.51], [3.26, 0.53, 32.51], [1.61, 4.06, 31.34], [0.76, 1.31, 31.34], [4.8, 3.05, 30.71], [2.39, 0.31, 30.73], [3.17, 2.05, 30.1], [4.01, 4.81, 30.1], [1.55, 0.19, 28.93], [0.76, 2.74, 28.88], [4.16, 0.74, 27.61], [3.31, 3.47, 27.79], [2.48, 5.22, 27.23], [0.08, 2.51, 26.96], [0.82, 4.31, 26.65], [1.74, 1.44, 26.39], [3.22, 4.5, 25.6]], "largest_force_eV_per_A": 0.035}, "notes_on_the_results": {"warnings": ["Alone, the slab of IrF₃ has states deep in its gap, as a face that isn't fully reconstructed does. Its bare levels, the dipole and the work may therefore be far from a real surface's, and so may the line-up where the crystals hardly bond."]}, "run_times": ["structure search with the learned potential PET-MAD and D3 (90 atoms): 369 s on 16 vCPUs (AMD EPYC).", "r²SCAN+rVV10 potentials and edges of a bulk crystal in our DFT code, 2 runs (8 to 14 atoms): 5 to 9 s each on 16 vCPUs (AMD EPYC, Intel Xeon).", "HSE06 band edges of a bulk crystal in our DFT code, 2 runs (8 to 14 atoms): 9 to 10 s each on 16 vCPUs (AMD EPYC).", "r²SCAN+rVV10 relaxation of a slab in our DFT code, 3 runs (42 to 90 atoms): 73 to 357 s each on 16 vCPUs (AMD EPYC, Intel Xeon).", "r²SCAN+rVV10 single point of a slab in our DFT code, 3 runs (42 to 90 atoms): 48 to 94 s each on 16 vCPUs (AMD EPYC, Intel Xeon)."]}